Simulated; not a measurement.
{"formula": "Ti4NbGa3", "space_group": "I4/mcm", "property": "orbital make-up of the electronic states", "method": {"name": "r²SCAN, with Löwdin's projections of the states", "program": "our DFT code", "known_error": "In our tests on 61 crystals, our DFT code and VASP agreed within 0.05 eV on a centre and 1 point on a share nine times in ten, but another choice of orbitals often changes a share by 10 to 60% of itself, and typically moves a centre by 0.1 eV, or by 0.3 for an early metal's d and 0.7 for a metal's p."}, "notes": ["Our DFT code projects the states on free atoms' orbitals, made orthogonal by Löwdin's method, and our own script averages over energy, so counts and shares are approximate.", "A shell's centre is the mean energy of the middle 80% of its filled states, over all its element's atoms, and its marks are the means around their 10% and 90% points. Its count includes its share of the bonds, so a formally empty shell has one too.", "Energies are from the Fermi level, and states are counted down to −17 eV. A shell may have gaps between its marks, so its centre is a mean and needn't be a level. Weight in a distant band can pull a mark far out, and the centre too.", "Densities of states are of both spins, and are converged to about 5%, except beside narrow peaks and in dips. Those at the Fermi level are averaged over about 0.1 eV, so beside a steep edge they take in its tail.", "The rest of the states lies in shells that aren't named, such as most elements' outer s, or in no orbital, as between the atoms. Most metals' empty p shells aren't projected on, so their neighbours' counts and shares take in part of that weight.", "The remaining notes are on the crystal's structure and ground state.", "r²SCAN can give a metal moments that are too large, or that the real one lacks, and can choose the wrong order."], "caution": "The crystal's structure or ground state is in some doubt; see the notes after the results.", "structure": {"cell": {"a": 10.201, "c": 5.046}, "sites": [["Ti", "16k", 0.0761, 0.2231, 0], ["Nb", "4b", 0, 0.5, 0.25], ["Ga", "4a", 0, 0, 0.25], ["Ga", "8h", 0.1669, 0.6669, 0]], "relaxed_in": "r²SCAN", "starting_structure": "a guess, made by putting other elements into another crystal's structure, and relaxing or resizing it with learned potentials"}, "values": {"filled_shells": {"Ti 3d": {"electrons_per_atom": 2.8, "centre_eV": -1.41, "lower_mark_eV": -4.1, "upper_mark_eV": -0.4}, "Nb 4d": {"electrons_per_atom": 4.4, "centre_eV": -2.12, "lower_mark_eV": -4.6, "upper_mark_eV": -0.5}, "Ga 4s": {"electrons_per_atom": 1.2, "centre_eV": -6.81, "lower_mark_eV": -8.6, "upper_mark_eV": -3.3}, "Ga 4p": {"electrons_per_atom": 2.6, "centre_eV": -2.48, "lower_mark_eV": -5.5, "upper_mark_eV": -1.0}}, "states_at_the_fermi_level_per_eV_per_atom": 0.67, "mean_states_per_eV_per_atom_in_ranges_from_the_fermi_level": {"−1.5 to 0 eV": 0.91, "−0.3 to 0 eV": 0.56, "0 to 0.3 eV": 0.82, "0 to 1.5 eV": 0.84}, "shares_at_the_fermi_level_percent": {"Ti 3d": 71, "Nb 4d": 15, "Ga 4p": 9, "Ga 4s": 1, "the rest": 6}, "states_at_the_fermi_level_per_eV_per_atom_of_its_element": {"Ti 3d": 0.94, "Nb 4d": 0.77, "Ga 4s": 0.014, "Ga 4p": 0.15}}, "ground_state": {"method": "r²SCAN", "program": "our DFT code", "energy_above_hull_meV_per_atom": 11, "magnetic_order": "ferromagnetic", "kind_of_order_is_decided_in_this_method": false}, "notes_on_the_results": {"notes": ["Within 1.5 eV of the Fermi level the density of states, per eV and atom and averaged over about 0.1 eV, is highest (1.34) at −1.05 eV. It stays above half of that from −2.28 to −0.48 eV, which reaches beyond those 1.5 eV. Within 1.5 eV of the Fermi level it is lowest (0.53) at −0.35 eV.", "The remaining notes are on the crystal's structure and ground state.", "The magnetic order is undecided, since the lowest states are too close to rank with confidence."]}, "run_times": {"this_property": ["Our DFT code, r²SCAN single point with density of states (16 atoms, 8×8×8 k-mesh, 15×15×15 k-mesh for the density of states, spin-polarised): 2.0 min on 16 vCPUs (Intel Xeon)."]}}